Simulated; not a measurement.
{"material": "R-3m BaGeF₆(11-20) on F-43m AlAs(110)", "family": "junctions of semiconductors and insulators", "design": {"substrate": "AlAs", "film": "BaGeF6", "fit": 1}, "method": "One abrupt interface between two stoichiometric slabs in vacuum, at 0 K, with the film strained to the substrate. Indices are on the axes of each space group's standard setting. Each crystal was relaxed beforehand in r²SCAN+rVV10 in VASP. The learned potential PET-MAD ranked its faces and endings, and with D3 chose the arrangement, and but for magnetic metals and some other magnets set the film's thinning and inner displacements and each slab's far face, which DFT holds as they are. r²SCAN+rVV10 in our DFT code (PAW, 480 eV, dipole correction) relaxed up to 6 Å on each side of the interface, and the same atoms of each slab alone, for up to three pairs of endings. The values are those of the pair with the highest work of separation less the cost of its two cuts, which is the potential's less what the bare slabs gain in DFT. Band edges are those of the unstrained bulk crystals in HSE06, plus any spin–orbit shift from r²SCAN in VASP, lined up by the atoms' potentials in each slab's middle, and followed to the interface along any field there.", "check_against_measurements": {"summary": "The valence offsets were compared with published measurements on 103 pairs, whatever face was measured, and the conduction offsets on 40, many of them derived from measured gaps. They were 0.91 and 0.93 eV off (root mean square). Half of the valence offsets were within 0.38 eV, but 19 missed by over 1 eV, and the worst by 3.9 eV. Sorted afterwards, those with a face that is said to be made neutral by a partly filled plane, or with a warning of a field, did no better than predicting no change, and those with a gap of over 6 eV were about 1.2 eV off. The work and the dipole are unchecked. About a fifth of the library was added after this comparison: most of its magnets, ordered alloys and semimetals, every crystal of over 24 atoms, and those with Pr, Nd or a noble gas.", "properties": {"valence offset": {"bar": "missed, with a mean error in a change of 0.92 eV, against a bar of 0.35 and 1.76 for predicting no change", "least_change_taken_as_resolved": "0.95 eV"}, "conduction offset": {"bar": "missed, with a mean error in a change of 0.70 eV, against a bar of 0.35 and 1.42 for predicting no change", "least_change_taken_as_resolved": "0.95 eV"}}}, "known_limit": "Our DFT code often warns that a k-mesh, which is shifted off Γ, lacks the crystal's symmetry. For 107 bulk crystals with that warning, the HSE06 gaps were within 0.1 eV of VASP's. Its effect on the slabs is untested.", "warnings": ["Nothing tests how far the two crystals would react in time, or whether this interface could be grown. Other faces, endings or oxygen contents can give very different values."], "substrate": {"formula": "AlAs", "space_group": "F-43m", "lattice_lengths_A": [5.667, 5.667, 5.667], "face": "(110)", "cells_in_the_ending": 1, "outer_planes_before_relaxing": "AlAs, AlAs at 2.0 Å", "on_the_relaxed_bare_face": "each element's outermost atom lies at a depth of 0.0 Å for As and 0.7 Å for Al", "hse06_gap_eV": 1.98, "r2scan_rvv10_gap_without_spin_orbit_coupling_eV": 1.76, "spin_orbit_coupling_included": true, "bare_ionisation_energy_eV": 5.74, "bare_electron_affinity_eV": 3.76}, "film": {"formula": "BaGeF6", "space_group": "R-3m", "lattice_lengths_A": [7.271, 7.271, 7.058], "face": "(11-20)", "cells_in_the_ending": 1, "outer_planes_before_relaxing": "F₂, BaGeF₂ at 1.3 Å, F₂ at 2.5 Å", "on_the_relaxed_bare_face": "each element's outermost atom lies at a depth of 0.0 Å for F, 1.2 Å for Ge and 1.4 Å for Ba", "note": "The lattice lengths are the unstrained crystal's, and the bare levels the strained film's.", "hse06_gap_eV": 8.56, "r2scan_rvv10_gap_without_spin_orbit_coupling_eV": 7.0, "spin_orbit_coupling_included": true, "bare_ionisation_energy_eV": 10.81, "bare_electron_affinity_eV": 2.25}, "fit": "4 cells of BaGeF₆(11-20) on 5 of AlAs(110), with [0001] along [1-1-2], in 113.6 Å² and 250 atoms; the film is strained by −1.7% and −2.6% in the plane and +1.7% along its normal", "values": {"valence_offset_eV": -5.93, "conduction_offset_eV": 0.64, "work_of_separation_J_per_m2": 0.21, "shortest_distance_across_A": 1.91, "interface_dipole_eV": -0.87, "alignment": "straddling (type I), with the lower conduction edge in AlAs and the higher valence edge in AlAs"}, "standard_errors": {}, "definitions": {"valence_offset_eV": "The film's valence edge less the substrate's.", "conduction_offset_eV": "The film's conduction edge less the substrate's.", "work_of_separation_J_per_m2": "The energy to part the interface into two relaxed slabs, with the film still strained.", "shortest_distance_across_A": "The shortest distance between an atom of the substrate and one of the film.", "interface_dipole_eV": "How far joining raises the film's levels against the substrate's, from where a common vacuum level puts them."}, "search": ["the learned potential PET-MAD, with D3's dispersion, relaxed 32 placings, and has a work of separation of 0.33 J/m² for this one", "AlAs ends, before relaxing and in one cell of its face, in AlAs, AlAs at 2.0 Å", "BaGeF₆ ends, before relaxing and in one cell of its face, in F₂, BaGeF₂ at 1.3 Å, F₂ at 2.5 Å"], "other_endings": [], "bonding": "shortest distance across 1.91 Å (F–Al, the film's atom first); contacts within 1.17 times their covalent radii and 0.7 Å of both atoms' shortest: F–Al 1.8 per nm² at 1.91–2.00 Å, Ba–As 1.8 per nm² at 3.51–3.81 Å", "structure": {"cell_A": [[4.007, 5.667, 0.0], [-12.022, 11.334, 0.0], [0.0, 0.0, 50.4]], "symbols": "Al As Al As Al As Al As Al As Al As Al As Al As Al As Al As Al As Al As Al As Al As Al As Al As Al As Al As Al As Al As Al As Al As Al As Al As Al As Al As Al As Al As Al As Al As Al As Al As Al As Al As Al As Al As Al As Al As Al As Al As Al As Al As Al As Al As Al As F F Ba Ge F F F F F F Ba Ge F F F F F F Ba Ge F F F F F F Ba Ge F F F F F F Ba Ge F F F F F F Ba Ge F F F F F F Ba Ge F F F F F F Ba Ge F F F F F F Ba Ge F F F F F F Ba Ge F F F F F F Ba Ge F F F F F F Ba Ge F F F F F F Ba Ge F F F F F F Ba Ge F F F F F F Ba Ge F F F F F F Ba Ge F F F F F F Ba Ge F F F F F F Ba Ge F F F F F F Ba Ge F F F F F F Ba Ge F F F F", "substrate_atoms": 90, "positions_from_the_learned_potential_A": [[-8.02, 10.91, 7.81], [-10.02, 9.75, 7.14], [-6.01, 14.18, 9.26], [-8.02, 12.76, 9.37], [-8.01, 11.32, 11.37], [-10.02, 9.89, 11.33], [-6.01, 14.17, 13.36], [-8.01, 12.75, 13.36], [-8.01, 11.33, 15.36], [-10.02, 9.92, 15.36], [-6.01, 14.17, 17.36], [-8.01, 12.75, 17.36], [-8.0, 11.31, 19.34], [-10.02, 9.92, 19.33], [-5.99, 14.17, 21.35], [-8.02, 12.77, 21.3], [-8.01, 10.91, 22.86], [-10.04, 9.74, 23.4], [-4.01, 5.24, 7.81], [-2.01, 9.75, 7.14], [-2.0, 8.52, 9.26], [-4.01, 7.09, 9.37], [-4.01, 5.65, 11.37], [-2.0, 9.89, 11.33], [-2.0, 8.5, 13.36], [-4.01, 7.08, 13.36], [-4.01, 5.67, 15.36], [-2.0, 9.92, 15.36], [-2.0, 8.5, 17.36], [-4.01, 7.08, 17.36], [-4.01, 5.66, 19.35], [-1.99, 9.89, 19.35], [-1.97, 8.5, 21.4], [-4.0, 7.11, 21.33], [-4.01, 5.21, 22.83], [-2.03, 9.82, 23.4], [-4.01, 10.91, 7.81], [-6.01, 9.75, 7.14], [-6.01, 8.52, 9.26], [-4.01, 12.76, 9.37], [-4.01, 11.32, 11.37], [-6.01, 9.89, 11.33], [-6.01, 8.5, 13.36], [-4.01, 12.75, 13.36], [-4.01, 11.33, 15.36], [-6.01, 9.92, 15.36], [-6.01, 8.5, 17.36], [-4.01, 12.75, 17.36], [-3.98, 11.34, 19.4], [-5.99, 9.91, 19.38], [-5.98, 8.55, 21.48], [-3.97, 12.79, 21.39], [-3.98, 11.26, 23.32], [-5.97, 9.85, 23.54], [-8.02, 16.57, 7.81], [2.0, 4.08, 7.14], [2.0, 2.85, 9.26], [-0.0, 1.43, 9.37], [-8.01, 16.99, 11.37], [2.0, 4.22, 11.33], [2.0, 2.83, 13.36], [0.0, 1.42, 13.36], [0.0, 0.0, 15.36], [2.0, 4.25, 15.36], [-10.02, 14.17, 17.36], [0.0, 1.42, 17.36], [-0.0, 0.01, 19.35], [2.01, 4.25, 19.36], [2.03, 2.89, 21.44], [0.01, 1.49, 21.31], [-8.0, 16.61, 22.79], [2.09, 4.1, 23.53], [-0.0, 5.24, 7.81], [-2.01, 4.08, 7.14], [-2.0, 2.85, 9.26], [-0.0, 7.09, 9.37], [0.0, 5.65, 11.37], [-2.0, 4.22, 11.33], [-2.0, 2.83, 13.36], [-0.0, 7.08, 13.36], [0.0, 5.67, 15.36], [-2.0, 4.25, 15.36], [-2.0, 2.83, 17.36], [0.0, 7.08, 17.36], [-0.01, 5.67, 19.43], [-2.01, 4.22, 19.39], [-2.06, 2.82, 21.47], [-0.02, 6.99, 21.5], [-0.02, 5.34, 23.43], [-2.08, 4.02, 23.58], [-9.97, 13.15, 43.26], [-10.24, 10.54, 43.22], [1.88, 7.61, 41.87], [-10.14, 11.87, 42.05], [0.07, 0.55, 42.07], [-8.33, 11.85, 41.98], [-10.24, 10.63, 40.72], [-10.1, 13.14, 40.76], [-1.05, 1.08, 39.49], [-7.16, 11.27, 39.48], [0.88, 2.65, 38.29], [2.89, 5.48, 38.22], [-8.92, 12.54, 38.27], [-11.35, 11.18, 38.22], [-7.2, 11.29, 36.97], [-1.07, 1.1, 36.97], [-10.08, 13.13, 35.81], [-10.2, 10.57, 35.8], [1.87, 7.61, 34.54], [-10.14, 11.86, 34.54], [0.09, 0.46, 34.54], [-8.36, 11.92, 34.53], [-10.21, 10.58, 33.27], [-10.09, 13.14, 33.27], [-1.07, 1.09, 32.11], [-7.19, 11.28, 32.11], [0.9, 2.66, 30.91], [2.91, 5.49, 30.85], [-8.92, 12.53, 30.8], [-11.33, 11.2, 30.91], [-7.17, 11.21, 29.63], [-0.99, 1.12, 29.58], [-10.2, 13.29, 28.34], [-10.27, 10.74, 28.57], [-8.09, 14.7, 27.15], [-10.12, 11.9, 27.2], [0.1, 0.55, 27.0], [-8.31, 11.93, 27.37], [-10.09, 10.47, 26.16], [-9.88, 13.04, 25.85], [0.05, 6.07, 43.26], [-0.22, 3.45, 43.22], [-4.13, 6.2, 41.87], [-0.12, 4.78, 42.05], [-1.94, 4.8, 42.07], [1.69, 4.76, 41.98], [-0.22, 3.55, 40.72], [-0.09, 6.06, 40.76], [-3.05, 5.33, 39.49], [2.86, 4.19, 39.48], [-1.12, 6.9, 38.29], [-3.12, 4.06, 38.22], [1.1, 5.45, 38.27], [-1.33, 4.1, 38.22], [2.82, 4.2, 36.97], [-3.08, 5.35, 36.97], [-0.07, 6.05, 35.81], [-0.18, 3.49, 35.8], [-4.14, 6.19, 34.54], [-0.13, 4.77, 34.54], [-1.91, 4.72, 34.54], [1.66, 4.84, 34.53], [-0.19, 3.5, 33.27], [-0.07, 6.05, 33.27], [-3.07, 5.34, 32.11], [2.83, 4.2, 32.11], [-1.12, 6.9, 30.92], [-3.11, 4.06, 30.87], [1.12, 5.48, 30.74], [-1.32, 4.09, 30.85], [2.9, 4.23, 29.57], [-3.06, 5.32, 29.58], [-0.11, 6.35, 27.81], [-0.17, 3.85, 28.35], [-2.02, 2.11, 27.23], [-0.06, 4.85, 26.87], [-1.86, 4.85, 26.75], [1.72, 4.99, 26.87], [-0.02, 3.38, 25.9], [0.02, 5.92, 25.22], [-1.96, 10.32, 43.26], [-2.23, 7.7, 43.22], [-6.13, 10.45, 41.87], [-2.12, 9.03, 42.05], [-3.94, 9.05, 42.07], [-0.31, 9.02, 41.98], [-2.22, 7.8, 40.72], [-2.09, 10.31, 40.76], [-5.06, 9.59, 39.49], [0.86, 8.44, 39.48], [-3.13, 11.15, 38.29], [-5.12, 8.31, 38.22], [-0.91, 9.7, 38.27], [-3.33, 8.35, 38.22], [0.81, 8.45, 36.97], [-5.08, 9.6, 36.97], [-2.07, 10.3, 35.81], [-2.18, 7.74, 35.8], [-6.14, 10.44, 34.54], [-2.13, 9.02, 34.54], [-3.92, 8.97, 34.54], [-0.34, 9.09, 34.53], [-2.19, 7.75, 33.27], [-2.07, 10.3, 33.27], [-5.07, 9.59, 32.11], [0.82, 8.45, 32.11], [-3.11, 11.14, 30.94], [-5.12, 8.32, 30.86], [-0.9, 9.69, 30.84], [-3.34, 8.34, 30.85], [0.85, 8.43, 29.6], [-5.05, 9.61, 29.6], [-2.11, 10.23, 28.56], [-2.2, 7.72, 28.49], [-4.14, 6.16, 27.28], [-2.17, 9.01, 27.23], [-3.99, 8.93, 27.19], [-0.34, 9.07, 27.16], [-2.21, 7.72, 26.0], [-2.15, 10.42, 26.15], [-7.97, 8.9, 43.26], [-4.23, 11.95, 43.22], [-8.13, 14.7, 41.87], [-4.13, 13.28, 42.05], [-5.94, 13.3, 42.07], [-6.32, 7.6, 41.98], [-4.23, 12.05, 40.72], [-8.1, 8.89, 40.76], [-7.06, 13.84, 39.49], [-5.15, 7.02, 39.48], [-9.14, 9.73, 38.29], [-7.13, 12.56, 38.22], [-6.92, 8.29, 38.27], [-5.34, 12.6, 38.22], [-5.2, 7.04, 36.97], [-7.08, 13.85, 36.97], [-8.08, 8.88, 35.81], [-4.19, 11.99, 35.8], [-8.14, 14.69, 34.54], [-4.13, 13.27, 34.54], [-5.92, 13.22, 34.54], [-6.35, 7.67, 34.53], [-4.19, 12.0, 33.27], [-8.08, 8.89, 33.27], [-7.08, 13.84, 32.11], [-5.19, 7.03, 32.11], [-9.16, 9.72, 30.91], [-7.13, 12.55, 30.85], [-6.92, 8.3, 30.79], [-5.33, 12.58, 30.79], [-5.19, 7.06, 29.57], [-7.05, 13.79, 29.54], [-8.28, 8.51, 28.08], [-4.16, 11.69, 27.55], [-6.3, 10.25, 27.26], [-4.16, 13.17, 26.59], [-5.94, 12.99, 26.4], [-6.36, 7.53, 26.67], [-4.01, 12.16, 24.91], [-8.08, 8.96, 25.64]], "relaxed_positions_A": [[-8.02, 10.91, 7.81], [-10.02, 9.75, 7.14], [-6.01, 14.18, 9.26], [-8.02, 12.76, 9.37], [-8.01, 11.32, 11.37], [-10.02, 9.89, 11.33], [-6.01, 14.17, 13.36], [-8.01, 12.75, 13.36], [-8.01, 11.33, 15.36], [-10.02, 9.92, 15.36], [-6.01, 14.17, 17.36], [-8.01, 12.75, 17.36], [-8.01, 11.31, 19.33], [-10.02, 9.91, 19.34], [-5.99, 14.15, 21.34], [-8.02, 12.76, 21.33], [-8.02, 10.91, 22.88], [-10.06, 9.73, 23.41], [-4.01, 5.24, 7.81], [-2.01, 9.75, 7.14], [-2.0, 8.52, 9.26], [-4.01, 7.09, 9.37], [-4.01, 5.65, 11.37], [-2.0, 9.89, 11.33], [-2.0, 8.5, 13.36], [-4.01, 7.08, 13.36], [-4.01, 5.67, 15.36], [-2.0, 9.92, 15.36], [-2.0, 8.5, 17.36], [-4.01, 7.08, 17.36], [-4.0, 5.67, 19.34], [-1.99, 9.9, 19.35], [-1.95, 8.53, 21.39], [-3.98, 7.14, 21.33], [-4.01, 5.25, 22.82], [-2.0, 9.81, 23.43], [-4.01, 10.91, 7.81], [-6.01, 9.75, 7.14], [-6.01, 8.52, 9.26], [-4.01, 12.76, 9.37], [-4.01, 11.32, 11.37], [-6.01, 9.89, 11.33], [-6.01, 8.5, 13.36], [-4.01, 12.75, 13.36], [-4.01, 11.33, 15.36], [-6.01, 9.92, 15.36], [-6.01, 8.5, 17.36], [-4.01, 12.75, 17.36], [-3.98, 11.34, 19.39], [-5.99, 9.91, 19.39], [-6.0, 8.54, 21.46], [-3.98, 12.77, 21.41], [-3.98, 11.22, 23.31], [-5.97, 9.84, 23.56], [-8.02, 16.57, 7.81], [2.0, 4.08, 7.14], [2.0, 2.85, 9.26], [-0.0, 1.43, 9.37], [-8.01, 16.99, 11.37], [2.0, 4.22, 11.33], [2.0, 2.83, 13.36], [0.0, 1.42, 13.36], [0.0, 0.0, 15.36], [2.0, 4.25, 15.36], [-10.02, 14.17, 17.36], [0.0, 1.42, 17.36], [0.0, 0.01, 19.34], [2.01, 4.25, 19.39], [2.04, 2.89, 21.45], [0.01, 1.52, 21.31], [-7.99, 16.65, 22.8], [2.11, 4.13, 23.58], [-0.0, 5.24, 7.81], [-2.01, 4.08, 7.14], [-2.0, 2.85, 9.26], [-0.0, 7.09, 9.37], [0.0, 5.65, 11.37], [-2.0, 4.22, 11.33], [-2.0, 2.83, 13.36], [0.0, 7.08, 13.36], [0.0, 5.67, 15.36], [-2.0, 4.25, 15.36], [-2.0, 2.83, 17.36], [0.0, 7.08, 17.36], [-0.01, 5.67, 19.41], [-2.02, 4.22, 19.4], [-2.06, 2.83, 21.45], [-0.01, 7.01, 21.51], [-0.01, 5.34, 23.39], [-2.08, 4.04, 23.58], [-10.02, 13.1, 43.12], [-10.29, 10.49, 43.08], [1.84, 7.57, 41.73], [-10.18, 11.82, 41.91], [0.02, 0.5, 41.93], [-8.37, 11.8, 41.84], [-10.28, 10.59, 40.57], [-10.15, 13.1, 40.62], [-1.1, 1.04, 39.35], [-7.2, 11.23, 39.33], [0.83, 2.6, 38.14], [2.85, 5.43, 38.08], [-8.97, 12.49, 38.12], [-11.39, 11.14, 38.07], [-7.25, 11.24, 36.82], [-1.12, 1.05, 36.82], [-10.13, 13.09, 35.66], [-10.24, 10.53, 35.66], [1.83, 7.56, 34.39], [-10.19, 11.81, 34.39], [0.04, 0.42, 34.4], [-8.4, 11.87, 34.39], [-10.25, 10.53, 33.12], [-10.13, 13.09, 33.13], [-1.11, 1.04, 31.97], [-7.24, 11.24, 31.96], [0.86, 2.62, 30.68], [2.88, 5.44, 30.7], [-8.96, 12.49, 30.65], [-11.37, 11.16, 30.81], [-7.19, 11.16, 29.49], [-1.04, 1.06, 29.43], [-10.26, 13.3, 28.17], [-10.33, 10.78, 28.53], [-8.16, 14.65, 26.86], [-10.15, 11.85, 27.1], [0.07, 0.48, 26.85], [-8.34, 11.92, 27.3], [-10.04, 10.36, 26.17], [-9.91, 12.91, 25.7], [0.0, 6.02, 43.12], [-0.27, 3.41, 43.08], [-4.17, 6.15, 41.73], [-0.17, 4.73, 41.91], [-1.98, 4.75, 41.93], [1.65, 4.72, 41.84], [-0.26, 3.5, 40.57], [-0.13, 6.01, 40.62], [-3.1, 5.29, 39.35], [2.81, 4.14, 39.33], [-1.17, 6.85, 38.14], [-3.17, 4.02, 38.08], [1.05, 5.4, 38.12], [-1.37, 4.05, 38.07], [2.77, 4.16, 36.82], [-3.12, 5.3, 36.82], [-0.11, 6.0, 35.66], [-0.23, 3.44, 35.66], [-4.18, 6.14, 34.39], [-0.17, 4.73, 34.39], [-1.96, 4.67, 34.4], [1.61, 4.79, 34.39], [-0.23, 3.45, 33.12], [-0.12, 6.01, 33.13], [-3.12, 5.29, 31.97], [2.78, 4.15, 31.96], [-1.15, 6.85, 30.7], [-3.16, 4.01, 30.71], [1.08, 5.42, 30.61], [-1.37, 4.05, 30.74], [2.89, 4.16, 29.44], [-3.1, 5.27, 29.43], [-0.13, 6.27, 27.88], [-0.24, 3.77, 28.33], [-2.08, 2.04, 26.97], [-0.08, 4.8, 26.87], [-1.88, 4.8, 26.76], [1.7, 4.93, 26.95], [-0.01, 3.34, 25.89], [0.03, 5.9, 25.3], [-2.0, 10.27, 43.12], [-2.27, 7.66, 43.08], [-6.18, 10.4, 41.73], [-2.17, 8.98, 41.91], [-3.98, 9.0, 41.93], [-0.36, 8.97, 41.84], [-2.27, 7.75, 40.57], [-2.14, 10.26, 40.62], [-5.1, 9.54, 39.35], [0.81, 8.39, 39.33], [-3.17, 11.1, 38.14], [-5.17, 8.27, 38.08], [-0.95, 9.66, 38.12], [-3.38, 8.3, 38.07], [0.77, 8.41, 36.82], [-5.13, 9.55, 36.82], [-2.11, 10.25, 35.66], [-2.23, 7.69, 35.66], [-6.19, 10.39, 34.39], [-2.18, 8.98, 34.39], [-3.96, 8.92, 34.4], [-0.39, 9.04, 34.39], [-2.24, 7.7, 33.12], [-2.12, 10.26, 33.13], [-5.12, 9.54, 31.97], [0.78, 8.4, 31.96], [-3.17, 11.09, 30.72], [-5.17, 8.27, 30.71], [-0.93, 9.64, 30.74], [-3.38, 8.29, 30.73], [0.83, 8.39, 29.45], [-5.11, 9.56, 29.46], [-2.12, 10.12, 28.51], [-2.26, 7.64, 28.39], [-4.18, 6.1, 27.09], [-2.22, 8.95, 27.13], [-4.04, 8.87, 27.14], [-0.4, 9.01, 27.05], [-2.26, 7.66, 25.91], [-2.26, 10.4, 26.14], [-8.01, 8.85, 43.12], [-4.28, 11.91, 43.08], [-8.18, 14.65, 41.73], [-4.17, 13.24, 41.91], [-5.99, 13.25, 41.93], [-6.37, 7.55, 41.84], [-4.27, 12.0, 40.57], [-8.15, 8.85, 40.62], [-7.11, 13.79, 39.35], [-5.2, 6.98, 39.33], [-9.18, 9.69, 38.14], [-7.17, 12.52, 38.08], [-6.96, 8.24, 38.12], [-5.38, 12.55, 38.07], [-5.24, 6.99, 36.82], [-7.13, 13.8, 36.82], [-8.13, 8.84, 35.66], [-4.23, 11.94, 35.66], [-8.19, 14.64, 34.39], [-4.18, 13.23, 34.39], [-5.97, 13.17, 34.4], [-6.4, 7.62, 34.39], [-4.24, 11.95, 33.12], [-8.13, 8.84, 33.13], [-7.12, 13.8, 31.97], [-5.23, 6.98, 31.96], [-9.19, 9.67, 30.69], [-7.17, 12.51, 30.69], [-6.97, 8.24, 30.67], [-5.37, 12.54, 30.68], [-5.22, 6.99, 29.44], [-7.1, 13.75, 29.4], [-8.29, 8.55, 28.04], [-4.22, 11.7, 27.68], [-6.31, 10.23, 27.02], [-4.19, 13.11, 26.6], [-5.98, 12.96, 26.46], [-6.4, 7.48, 26.72], [-4.08, 12.04, 25.03], [-8.09, 8.84, 25.57]], "largest_force_eV_per_A": 0.083}, "notes_on_the_results": {"warnings": ["In the slab of BaGeF₆, the elements' potentials have shifted from the bulk's by amounts that differ by 0.28 eV, and their mean places its edges."]}, "run_times": ["structure search with the learned potential PET-MAD and D3 (250 atoms): 953 s on 16 vCPUs (AMD EPYC).", "r²SCAN+rVV10 potentials and edges of a bulk crystal in our DFT code, 2 runs (2 to 8 atoms): 4 to 5 s each on 16 vCPUs (AMD EPYC).", "HSE06 band edges of a bulk crystal in our DFT code, 2 runs (2 to 8 atoms): 6 to 10 s each on 16 vCPUs (AMD EPYC, Intel Xeon).", "r²SCAN+rVV10 relaxation of a slab in our DFT code, 4 runs (90 to 250 atoms): 53 to 3,767 s each on 16 vCPUs (AMD EPYC).", "r²SCAN+rVV10 single point of a slab in our DFT code, 3 runs (90 to 250 atoms): 52 to 561 s each on 16 vCPUs (AMD EPYC)."]}